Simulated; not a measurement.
{"formula": "Mn2Pd9Al", "space_group": "P4/mmm", "property": "magnetocrystalline anisotropy and orbital moments", "method": {"name": "r²SCAN with spin–orbit coupling, in the projected form, by second variation, summed by tetrahedra", "program": "dft", "known_error": "On 20 ferromagnetic metals in our tests, given their measured structures and orders, it had the measured easy direction for 16 and the anisotropy constant within a factor of two for 10, but another order can reverse its sign. r²SCAN has no unique form for spins that can tilt. On 60 random magnets with small cells, in the DFT code but with smearing, older PAW data and coarser k-meshes, the spin–orbit part in its multicollinear form, which we trust less, differed from the projected form's by a median of 21%, and had the other sign for 6. In the projected form, second variation came within 10% of self-consistent runs for 56 of the 58 of those that had both."}, "notes": ["The anisotropy is for 0 K, and includes the dipolar energy. We haven't tested the orbital moments against measurements.", "An element's sites are numbered as they come in the structure.", "The remaining notes are on the crystal's structure and ground state.", "r²SCAN can give a metal moments that are too large, or that the real one lacks, and can choose the wrong order."], "caution": "The crystal's structure or ground state is in some doubt; see the notes after the results.", "values": {"anisotropy_constant_MJ_per_m3": -0.12, "anisotropy_energy_meV_per_magnetic_atom": -0.065, "easy_plane_at_right_angles_to": "c", "direction_is_clear_of_the_k_point_error": true, "orbital_moments_μB": {"spins along c": {"Mn": 0.012, "Pd2": 0.018, "Pd3": 0.016, "Pd4": 0.01}, "spins along a": {"Mn": 0.013, "Pd2": 0.016, "Pd3": 0.018, "Pd4": 0.006}}}, "structure": {"cell": {"a": 3.901, "c": 11.601}, "sites": [["Mn", "2g", 0, 0, 0.3318], ["Pd", "1c", 0.5, 0.5, 0], ["Pd", "2e", 0, 0.5, 0.5], ["Pd", "2h", 0.5, 0.5, 0.332], ["Pd", "4i", 0, 0.5, 0.1632], ["Al", "1a", 0, 0, 0]], "relaxed_in": "r²SCAN", "starting_structure": "a guess, made by putting other elements into a known structure and scaling its cell"}, "ground_state": {"method": "r²SCAN", "program": "dft", "energy_above_hull_meV_per_atom": 17, "magnetic_order": "antiferromagnetic", "kind_of_order_is_decided_in_this_method": false}, "notes_on_the_results": {"notes": ["In the calculated order, spins are parallel out to 6.76 Å, and opposed in all of the Mn–Mn pairs at 7.70 Å and in none at 7.80 Å. The real crystal's pattern can be another.", "Spin–orbit coupling is added to the collinear state by second variation. In r²SCAN the spin moments within atomic spheres are Mn ±4.17, Pd2 ±0.23, Pd3 ±0.22, Pd4 ±0.11 μB.", "The spins lie in the plane at right angles to c. Along c they cost 0.065 meV per magnetic atom more, so K = −0.118 MJ/m³, to within about 0.053 from the k-points and how they are summed.", "In meV per magnetic atom, the energy along a less that along c is made of +0.021 from spin–orbit coupling in second variation with smearing, +0.048 from removing the smearing and −0.133 from the dipolar fields between the atoms (without a sample's shape). Half the change in each element's spin–orbit energy is Mn +0.016, Pd +0.005, Al +0.000. That splits what two elements cause together equally between them, and would add up to the first part if second order were exact. The shares leave out what removing the smearing adds, so they are at best a rough guide to which element causes the anisotropy.", "Orbital moments are means over a site's atoms, projected on orthogonalised (Löwdin) atomic orbitals, in second variation, and positive where parallel to the atom's spin.", "The dipolar part is summed over the spin density of the run without spin–orbit coupling. It leaves out each atom's field on itself, taking an atom to be all the points that lie nearest to it.", "In its projected form, r²SCAN sees the spin density only along the direction that is being tested, so a tilt of the spins away from that direction has no exchange field.", "The finest k-mesh has 800 points. The directions' energies are summed on it by tetrahedra, which have no smearing but converge more slowly with the k-mesh. The density, the spin and orbital moments and the elements' shares have a Gaussian smearing of 0.1 eV. The PAW data and the cutoff, of 528 eV, are the defaults of the DFT code.", "The remaining notes are on the crystal's structure and ground state.", "The magnetic order is undecided, since the lowest states are too close to rank with confidence."]}, "run_times": {"this_property": ["r²SCAN single point (24 atoms, 100 k-points, spin-polarised): 31 s on 8 vCPUs (Intel Xeon).", "NumPy and SciPy, dipolar sum over the spin density: 9 s on 8 vCPUs (Intel Xeon).", "r²SCAN single point with force-theorem magnetic anisotropy, continued from the converged state, 2 runs (24 atoms, 100 k-points, spin-polarised): 2.0 min and 4.3 min (800-point k-mesh for the non-self-consistent bands) on 8 vCPUs (Intel Xeon).", "Together these used 55 vCPU-minutes."]}}